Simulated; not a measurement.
{"material": "P-3m1 Ta₂C(0001) on Immm K₂PtS₂(011)", "family": "metals on semiconductors and insulators", "design": {"substrate": "K2PtS2", "film": "Ta2C", "fit": 1}, "method": "One abrupt interface between two stoichiometric slabs in vacuum, at 0 K, with the film strained to the substrate. Indices are on the axes of each space group's standard setting. Each crystal was relaxed beforehand in r²SCAN+rVV10 in VASP. The learned potential PET-MAD ranked its faces and endings, and with D3 chose the arrangement, and but for magnetic metals and some other magnets set the film's thinning and inner displacements and each slab's far face, which DFT holds as they are. r²SCAN+rVV10 in our DFT code (PAW, 480 eV, dipole correction) relaxed up to 6 Å on each side of the interface, and the same atoms of each slab alone, for up to three pairs of endings. The values are those of the pair with the highest work of separation less the cost of its two cuts, which is the potential's less what the bare slabs gain in DFT. Band edges are those of the unstrained bulk crystals in HSE06, plus any spin–orbit shift from r²SCAN in VASP, lined up by the atoms' potentials in each slab's middle, and followed to the interface along any field there.", "check_against_measurements": {"summary": "The barriers were compared with published measurements on 249 pairs, whatever face was measured and with a pair's two barriers related by its measured gap, and were 0.45 eV off for electrons and 0.53 for holes (root mean square), with the largest misses on wide gaps. Their differences between two substrates under one metal beat predicting none, though for electrons only narrowly without the gaps of over 5 eV, but those between two metals on one substrate didn't: they were 0.44 eV off against 0.38, though 70% of those measured at 0.2 eV or more had the right sign. The works were compared with those of 62 pairs, mostly from liquid drops on ceramics or glass and then raised by 28% (the median by which the solid metals' calculated surface energies exceed their liquids' measured surface tensions), and were 0.76 J/m² too high on average, most of all on nitrides, SiC and diamond, and their differences were worse than predicting none (1.04 against 0.54 J/m²). The dipole is unchecked. Where two metals' barriers were calculated to differ by 0.65 eV or more, the measured difference was typically a third of that, so a ranking of metals is the calculation's, and may not hold in real contacts. The 25 electron barriers that were calculated at 0.6 eV or less, with 1.5 eV or more for holes, were 0.5 eV too low on average. About a fifth of the library was added after this comparison: most of its magnets, ordered alloys and semimetals, every crystal of over 24 atoms, and those with Pr, Nd or a noble gas. Eleven electron barriers with those metals, seven of them Cr's, were then 0.77 eV off, or 0.43 without Cr on BN, which was 2.2 eV too low. Three more were stopped unfinished.", "properties": {"electron barrier": {"bar": "missed, with an error in a change of substrate of 0.63 eV, against a bar of 0.40 and 1.31 for predicting no change", "least_change_taken_as_resolved": "0.65 eV"}, "hole barrier": {"bar": "missed, with an error in a change of substrate of 0.80 eV, against a bar of 0.40 and 1.71 for predicting no change", "least_change_taken_as_resolved": "0.8 eV"}}, "failed": {"a barrier's change between two metals on one substrate": "an error of 0.44 eV, against a bar of 0.40 and 0.38 for predicting no change", "work of separation": "an error in a change of 1.04 J/m², against a bar of 0.45 and 0.54 for predicting no change"}}, "known_limit": "Against measurements of liquid metals on crystals with a gap, this method's works of separation did worse than predicting no change. They are those of ideal, clean faces, and can be many times the measured ones, above all on diamond, SiC and nitrides. Our DFT code often warns that a k-mesh, which is shifted off Γ, lacks the crystal's symmetry. For 107 bulk crystals with that warning, the HSE06 gaps were within 0.1 eV of VASP's. Its effect on the slabs is untested.", "warnings": ["Nothing tests how far the two crystals would react in time, or whether this interface could be grown. Other faces, endings or oxygen contents can give very different values."], "caution": "Some of these results are doubtful; see the notes after them.", "substrate": {"formula": "K2PtS2", "space_group": "Immm", "lattice_lengths_A": [3.61, 7.057, 9.307], "face": "(011)", "cells_in_the_ending": 1, "outer_planes_before_relaxing": "K, S at 0.5 Å, Pt at 1.7 Å, S at 3.0 Å", "on_the_relaxed_bare_face": "each element's outermost atom lies at a depth of 0.0 Å for K, 0.3 Å for S and 1.6 Å for Pt", "hse06_gap_eV": 2.4, "r2scan_rvv10_gap_without_spin_orbit_coupling_eV": 1.49, "spin_orbit_coupling_included": true, "bare_ionisation_energy_eV": 3.67, "bare_electron_affinity_eV": 1.27}, "film": {"formula": "Ta2C", "space_group": "P-3m1", "lattice_lengths_A": [3.103, 3.103, 4.935], "face": "(0001)", "cells_in_the_ending": 1, "outer_planes_before_relaxing": "Ta, C at 1.3 Å, Ta at 2.5 Å", "on_the_relaxed_bare_face": "each element's outermost atom lies at a depth of 0.0 Å for Ta and 1.3 Å for C", "note": "The lattice lengths are the unstrained crystal's, and the bare levels the strained film's.", "bare_work_function_eV": 5.07}, "fit": "8 cells of Ta₂C(0001) on 3 of K₂PtS₂(011), with [11-20] along [11-1], in 63.3 Å² and 132 atoms; the film is strained by −1.3% and −3.9% in the plane and +2.0% along its normal", "values": {"electron_barrier_eV": 0.34, "hole_barrier_eV": 2.07, "work_of_separation_J_per_m2": 1.41, "shortest_distance_across_A": 2.48, "interface_dipole_eV": 3.47}, "standard_errors": {"electron_barrier_eV": 0.2, "hole_barrier_eV": 0.2, "interface_dipole_eV": 0.2}, "definitions": {"electron_barrier_eV": "The substrate's conduction edge less the Fermi level.", "hole_barrier_eV": "The Fermi level less the substrate's valence edge.", "work_of_separation_J_per_m2": "The energy to part the interface into two relaxed slabs, with the film still strained.", "shortest_distance_across_A": "The shortest distance between an atom of the substrate and one of the film.", "interface_dipole_eV": "How far joining raises the film's levels against the substrate's, from where a common vacuum level puts them.", "standard_errors": "Rough allowances for tied endings, a field in a slab, charge in r²SCAN's bands or a semimetal's gap on the k-mesh. They aren't statistical, and leave out the method's own error."}, "search": ["the learned potential PET-MAD, with D3's dispersion, relaxed 32 placings, and has a work of separation of 1.69 J/m² for this one", "K₂PtS₂ ends, before relaxing and in one cell of its face, in K, S at 0.5 Å, Pt at 1.7 Å, S at 3.0 Å", "Ta₂C ends, before relaxing and in one cell of its face, in Ta, C at 1.3 Å, Ta at 2.5 Å"], "other_endings": [], "bonding": "shortest distance across 2.48 Å (Ta–S, the film's atom first); contacts within 1.17 times their covalent radii and 0.7 Å of both atoms' shortest: Ta–S 14.2 per nm² at 2.48–3.05 Å, Ta–K 3.2 per nm² at 3.05–3.28 Å", "structure": {"cell_A": [[1.805, 5.84, 0.0], [-9.025, 5.84, 0.0], [0.0, 0.0, 48.0]], "symbols": "K S Pt S K K S Pt S K K S Pt S K K S Pt S K K S Pt S K K S Pt S K K S Pt S K K S Pt S K K S Pt S K K S Pt S K K S Pt S K K S Pt S K Ta C Ta Ta C Ta Ta C Ta Ta C Ta Ta C Ta Ta C Ta Ta C Ta Ta C Ta Ta C Ta Ta C Ta Ta C Ta Ta C Ta Ta C Ta Ta C Ta Ta C Ta Ta C Ta Ta C Ta Ta C Ta Ta C Ta Ta C Ta Ta C Ta Ta C Ta Ta C Ta Ta C Ta", "substrate_atoms": 60, "positions_from_the_learned_potential_A": [[-5.42, 7.13, 6.5], [-5.42, 3.86, 6.87], [-7.23, 4.74, 8.11], [-5.42, 5.67, 9.34], [-3.61, 8.32, 9.87], [-7.22, 5.43, 11.99], [-5.42, 8.06, 12.5], [-3.61, 8.99, 13.72], [-5.42, 9.92, 14.94], [-5.42, 6.71, 15.45], [-5.42, 3.86, 17.61], [-3.61, 6.49, 18.12], [-5.42, 7.42, 19.34], [-3.61, 8.34, 20.57], [-7.22, 5.14, 21.07], [-5.41, 8.05, 22.95], [-5.29, 4.99, 23.82], [-3.58, 5.4, 25.46], [-5.42, 5.79, 26.91], [-3.82, 8.51, 25.84], [-0.0, 1.29, 6.5], [-7.22, 9.7, 6.87], [-0.01, 4.74, 8.11], [-7.22, 11.51, 9.34], [-7.22, 8.32, 9.87], [-0.0, 5.43, 11.99], [-0.0, 2.22, 12.5], [-7.22, 8.99, 13.72], [-0.0, 4.08, 14.94], [-0.0, 0.87, 15.45], [-7.22, 9.7, 17.61], [-7.22, 6.49, 18.12], [-0.0, 1.58, 19.34], [-7.22, 8.34, 20.57], [-0.0, 5.14, 21.07], [-0.04, 2.14, 22.96], [-7.29, 10.72, 23.88], [-7.19, 5.23, 25.27], [-7.09, 11.19, 26.94], [-7.4, 8.26, 25.89], [-1.81, 7.13, 6.5], [-1.81, 3.86, 6.87], [-3.62, 4.74, 8.11], [-1.81, 5.67, 9.34], [-1.81, 2.48, 9.87], [-3.61, 5.43, 11.99], [-1.81, 8.06, 12.5], [-1.81, 3.15, 13.72], [-3.61, 4.08, 14.94], [-1.81, 6.71, 15.45], [-1.81, 3.86, 17.61], [-0.0, 6.49, 18.12], [-1.81, 7.42, 19.34], [-1.81, 2.5, 20.57], [-3.61, 5.14, 21.07], [-1.78, 8.12, 23.03], [-1.75, 5.11, 23.95], [0.06, 5.52, 25.51], [-1.94, 6.44, 26.93], [-1.76, 2.81, 26.02], [-1.96, 6.39, 41.5], [-2.49, 1.77, 40.2], [-2.35, 8.09, 38.9], [-1.99, 6.38, 36.46], [-2.52, 1.76, 35.18], [-2.37, 8.09, 33.89], [-2.04, 6.38, 31.44], [-2.55, 1.74, 30.16], [-2.38, 8.06, 28.9], [-3.99, 8.58, 41.5], [-4.52, 3.96, 40.2], [-6.18, 4.44, 38.9], [-4.02, 8.57, 36.46], [-4.55, 3.95, 35.18], [-6.21, 4.44, 33.89], [-4.05, 8.56, 31.42], [-4.6, 3.96, 30.14], [-6.23, 4.43, 28.89], [-6.02, 10.77, 41.5], [-6.55, 6.15, 40.2], [-8.21, 6.63, 38.9], [-6.05, 10.76, 36.46], [-6.58, 6.14, 35.18], [-8.24, 6.63, 33.89], [-6.07, 10.77, 31.47], [-6.62, 6.13, 30.15], [-8.33, 6.66, 28.94], [-0.83, 1.28, 41.5], [0.44, 2.5, 40.2], [-1.22, 2.98, 38.9], [-0.86, 1.27, 36.46], [0.41, 2.49, 35.18], [-1.25, 2.98, 33.89], [-0.91, 1.27, 31.47], [0.38, 2.51, 30.23], [-1.25, 2.98, 29.0], [-2.87, 3.47, 41.5], [-1.59, 4.69, 40.2], [-3.25, 5.17, 38.9], [-2.89, 3.46, 36.46], [-1.62, 4.68, 35.18], [-3.28, 5.17, 33.89], [-2.95, 3.47, 31.43], [-1.66, 4.7, 30.15], [-3.3, 5.13, 28.74], [-4.9, 5.66, 41.5], [-3.62, 6.88, 40.2], [-5.28, 7.36, 38.9], [-4.92, 5.65, 36.46], [-3.65, 6.87, 35.18], [-5.31, 7.36, 33.89], [-4.94, 5.65, 31.44], [-3.68, 6.84, 30.1], [-5.38, 7.35, 28.89], [-6.93, 7.85, 41.5], [-5.65, 9.07, 40.2], [-7.31, 9.55, 38.9], [-6.95, 7.84, 36.46], [-5.68, 9.06, 35.18], [-7.34, 9.55, 33.89], [-6.98, 7.84, 31.46], [-5.73, 9.07, 30.18], [-7.38, 9.58, 28.91], [0.07, 4.2, 41.5], [1.34, 5.42, 40.2], [-0.32, 5.9, 38.9], [0.04, 4.19, 36.46], [1.31, 5.41, 35.18], [-0.34, 5.9, 33.89], [0.0, 4.21, 31.47], [1.29, 5.42, 30.2], [-0.39, 5.87, 28.83]], "relaxed_positions_A": [[-5.42, 7.13, 6.5], [-5.42, 3.86, 6.87], [-7.23, 4.74, 8.11], [-5.42, 5.67, 9.34], [-3.61, 8.32, 9.87], [-7.22, 5.43, 11.99], [-5.42, 8.06, 12.5], [-3.61, 8.99, 13.72], [-5.42, 9.92, 14.94], [-5.42, 6.71, 15.45], [-5.42, 3.86, 17.61], [-3.61, 6.49, 18.12], [-5.42, 7.42, 19.34], [-3.61, 8.34, 20.57], [-7.22, 5.14, 21.07], [-5.42, 8.1, 23.05], [-5.34, 5.05, 23.76], [-3.65, 5.46, 25.43], [-5.5, 5.8, 26.89], [-3.82, 8.62, 25.88], [-0.0, 1.29, 6.5], [-7.22, 9.7, 6.87], [-0.01, 4.74, 8.11], [-7.22, 11.51, 9.34], [-7.22, 8.32, 9.87], [0.0, 5.43, 11.99], [0.0, 2.22, 12.5], [-7.22, 8.99, 13.72], [0.0, 4.08, 14.94], [0.0, 0.87, 15.45], [-7.22, 9.7, 17.61], [-7.22, 6.49, 18.12], [0.0, 1.58, 19.34], [-7.22, 8.34, 20.57], [0.0, 5.14, 21.07], [-0.06, 2.08, 23.06], [-7.42, 10.67, 23.82], [-7.29, 5.32, 25.19], [-7.19, 11.25, 26.92], [-7.34, 8.31, 25.89], [-1.81, 7.13, 6.5], [-1.81, 3.86, 6.87], [-3.62, 4.74, 8.11], [-1.81, 5.67, 9.34], [-1.81, 2.48, 9.87], [-3.61, 5.43, 11.99], [-1.81, 8.06, 12.5], [-1.81, 3.15, 13.72], [-3.61, 4.08, 14.94], [-1.81, 6.71, 15.45], [-1.81, 3.86, 17.61], [0.0, 6.49, 18.12], [-1.81, 7.42, 19.34], [-1.81, 2.5, 20.57], [-3.61, 5.14, 21.07], [-1.8, 8.15, 23.13], [-1.82, 5.12, 23.87], [-0.02, 5.56, 25.44], [-1.93, 6.42, 26.92], [-1.76, 2.89, 26.03], [-1.88, 6.42, 41.52], [-2.41, 1.79, 40.22], [-2.27, 8.11, 38.92], [-1.91, 6.41, 36.48], [-2.44, 1.78, 35.2], [-2.3, 8.11, 33.91], [-1.96, 6.4, 31.45], [-2.49, 1.75, 30.2], [-2.3, 8.07, 28.9], [-3.92, 8.61, 41.52], [-4.44, 3.98, 40.22], [-6.1, 4.46, 38.92], [-3.94, 8.6, 36.48], [-4.47, 3.97, 35.2], [-6.13, 4.46, 33.91], [-3.97, 8.58, 31.43], [-4.52, 3.96, 30.16], [-6.16, 4.43, 28.93], [-5.95, 10.8, 41.52], [-6.47, 6.17, 40.22], [-8.13, 6.65, 38.92], [-5.97, 10.79, 36.48], [-6.5, 6.16, 35.2], [-8.16, 6.65, 33.91], [-6.0, 10.78, 31.45], [-6.55, 6.15, 30.16], [-8.26, 6.68, 28.93], [-0.76, 1.31, 41.52], [0.52, 2.52, 40.22], [-1.14, 3.0, 38.92], [-0.78, 1.3, 36.48], [0.49, 2.51, 35.2], [-1.17, 3.0, 33.91], [-0.82, 1.29, 31.48], [0.45, 2.52, 30.24], [-1.19, 2.98, 29.02], [-2.79, 3.5, 41.52], [-1.51, 4.71, 40.22], [-3.17, 5.19, 38.92], [-2.81, 3.49, 36.48], [-1.54, 4.7, 35.2], [-3.2, 5.19, 33.91], [-2.86, 3.48, 31.44], [-1.59, 4.7, 30.19], [-3.23, 5.15, 28.83], [-4.82, 5.69, 41.52], [-3.54, 6.9, 40.22], [-5.2, 7.38, 38.92], [-4.85, 5.68, 36.48], [-3.57, 6.89, 35.2], [-5.23, 7.38, 33.91], [-4.87, 5.67, 31.43], [-3.61, 6.86, 30.13], [-5.3, 7.37, 28.9], [-6.85, 7.88, 41.52], [-5.57, 9.09, 40.22], [-7.23, 9.57, 38.92], [-6.88, 7.87, 36.48], [-5.6, 9.08, 35.2], [-7.26, 9.57, 33.91], [-6.9, 7.86, 31.45], [-5.65, 9.08, 30.18], [-7.32, 9.59, 28.91], [0.15, 4.23, 41.52], [1.42, 5.44, 40.22], [-0.24, 5.92, 38.92], [0.12, 4.22, 36.48], [1.39, 5.43, 35.2], [-0.26, 5.92, 33.91], [0.08, 4.22, 31.47], [1.36, 5.43, 30.2], [-0.33, 5.9, 28.89]], "largest_force_eV_per_A": 0.073}, "notes_on_the_results": {"warnings": ["The Fermi level has reached r²SCAN's own conduction band, whose carriers hold it back, so the barriers are less sure. The edges are read just behind the relaxed atoms.", "The joined cell has rearranged, moving an atom of S in K₂PtS₂ by 1.5 Å, and another search could end elsewhere."]}, "run_times": ["structure search with the learned potential PET-MAD and D3 (132 atoms): 179 s on 16 vCPUs (AMD EPYC).", "r²SCAN+rVV10 potentials and edges of a bulk crystal in our DFT code (5 atoms): 10 s on 16 vCPUs (Intel Xeon).", "HSE06 band edges of a bulk crystal in our DFT code (5 atoms): 16 s on 16 vCPUs (Intel Xeon).", "r²SCAN+rVV10 relaxation of a slab in our DFT code, 3 runs (60 to 132 atoms): 50 to 1,276 s each on 16 vCPUs (AMD EPYC, Intel Xeon).", "r²SCAN+rVV10 single point of a slab in our DFT code (132 atoms): 343 s on 60 vCPUs (Intel Xeon).", "r²SCAN+rVV10 single point of a slab in our DFT code, 2 runs (60 to 72 atoms): 97 to 144 s each on 16 vCPUs (Intel Xeon)."]}